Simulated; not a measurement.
{"title": "Sn dissolved in NbB₂", "series": ["Guests in NbB₂, between the sites", "Guests in NbB₂, on the B site", "Guests in NbB₂, on the Nb site", "Sn in conducting borides, oxides and phosphides, between the sites", "Sn in conducting borides, oxides and phosphides, on a metal's site", "Sn in conducting borides, oxides and phosphides, on a non-metal's site"], "method": "Plane-wave PAW DFT in our DFT code, in a neutral periodic cell of the ideal crystal, of fixed size, at 0 K, with no zero-point energy or spin–orbit coupling. The learned potential PET-OMat-S 1.0 proposed starting structures, and gives none of the values. r²SCAN relaxed them with quicker settings: a 2×2×2 k-mesh, a smearing of 0.2 eV, coarser grids, larger cores for a host's late metals, and plane waves that fade out around 390 eV. r²SCAN's energies are single points at those structures, on a 6×6×5 mesh (interpolated from a coarser one) with that cutoff at 390 eV and a search for lower electronic and magnetic states, and are extrapolated from a smearing of 0.1 eV to none. PBEsol, RPBE and optB86b-vdW gave single points on the coarse mesh, with spin only where r²SCAN has moments and with those structures stretched to each one's own lattice, and take r²SCAN's correction for the mesh.", "definitions": "A solution energy is that of putting one guest atom in the crystal, and is positive where that costs energy. The guest comes from white (β) Sn. A removed host atom joins its own pure element (body-centred cubic Nb; α-rhombohedral B), so energies for different sites aren't for one equilibrium. A relaxation volume is by how much the defect would swell the crystal at a fixed shape (which the bulk modulus also assumes), from the cell's pressure. The strain energy is roughly what that swelling would take off the solution energy, and hasn't been taken off.", "known_errors": "These solution energies haven't been checked against measurements. In tests, a final mesh 1.6 times as dense moved 9 solution energies by 0.03 eV on average (0.9% of their size, and 0.06 eV at most). Cells of twice the size moved 15 solution energies by 0.05 eV on average (1.4% of their size, and 0.19 eV at most). VASP in our DFT code's place moved 9 solution energies by 0.01 eV on average (0.3% of their size, and 0.03 eV at most).", "host": {"name": "NbB₂", "structure": "AlB₂ type", "space_group": "P6/mmm (191)", "r²SCAN lattice constants, Å": [3.102, 3.102, 3.324], "r²SCAN bulk modulus, GPa": 297, "supercell": "192 sites, at least 12.41 Å from their images", "formation energy, eV per atom": {"r²SCAN": -0.75, "PBEsol": -0.79, "RPBE": -0.71, "optB86b-vdW": -0.74}, "r²SCAN mean Bader charges, e": {"Nb": 1.42, "B": -0.71}}, "sites": {"on the Nb site": {"solution energy, eV": {"against pure Nb": {"r²SCAN": 6.97, "PBEsol": 6.83, "RPBE": 6.67, "optB86b-vdW": 6.72}}, "agreement": "r²SCAN, PBEsol, RPBE and optB86b-vdW put it from 6.67 to 6.97 eV, a spread of 4% of r²SCAN's value.", "in r²SCAN": {"guest's nearest atoms' distances, Å": {"B": [2.49, 2.49, 2.49, 2.49, 2.49, 2.49, 2.49, 2.49, 2.49, 2.49, 2.49, 2.49], "Nb": [3.11, 3.11, 3.11, 3.11, 3.11, 3.11]}, "guest's Bader charge, e": 1.31, "guest's Bader volume, Å³": 12.3, "guest's moment, μB": 0.0, "relaxation volume, Å³": 5.3, "those distances in the perfect crystal, Å": {"B": [2.44, 2.44, 2.44, 2.44, 2.44, 2.44, 2.44, 2.44, 2.44, 2.44, 2.44, 2.44], "Nb": [3.1, 3.1, 3.1, 3.1, 3.1, 3.1]}, "guest's distance from the site, Å": 0.0, "largest move of a host atom, Å": 0.08, "strain energy of the fixed cell, eV": 0.01, "atoms around the guest (x y z from it, Å)": "B 0.00 1.80 -1.72; B 0.00 -1.80 1.72; B 0.00 -1.80 -1.72; B 0.00 1.80 1.72; B -1.56 -0.90 -1.72; B -1.56 0.90 1.73; B -1.56 0.90 -1.73; B -1.56 -0.90 1.73; B 1.56 -0.90 1.73; B 1.56 0.90 -1.73; B 1.56 0.90 1.73; B 1.56 -0.90 -1.73; Nb 3.11 0.00 0.00; Nb -1.56 2.69 0.00; Nb -3.11 0.00 0.00; Nb -1.56 -2.69 0.00; Nb 1.56 2.69 0.00; Nb 1.56 -2.69 0.00; Nb 0.00 0.00 -3.41; Nb 0.00 0.00 3.41"}}, "on the B site": {"solution energy, eV": {"against pure B": {"r²SCAN": 8.45, "PBEsol": 8.44, "RPBE": 8.35, "optB86b-vdW": 8.31}}, "agreement": "r²SCAN, PBEsol, RPBE and optB86b-vdW put it from 8.31 to 8.45 eV, a spread of 2% of r²SCAN's value.", "in r²SCAN": {"guest's nearest atoms' distances, Å": {"B": [2.09, 2.09, 2.1], "Nb": [2.65, 2.65, 2.65, 2.65, 2.65, 2.65]}, "guest's Bader charge, e": -0.28, "guest's Bader volume, Å³": 15.3, "guest's moment, μB": 0.0, "relaxation volume, Å³": 20.4, "those distances in the perfect crystal, Å": {"B": [1.79, 1.79, 1.79]}, "guest's distance from the site, Å": 0.0, "largest move of a host atom, Å": 0.31, "strain energy of the fixed cell, eV": 0.22, "atoms around the guest (x y z from it, Å)": "B 1.82 1.04 0.00; B -1.82 1.04 0.00; B 0.00 -2.10 0.00; Nb -1.66 -0.96 1.82; Nb 1.66 -0.96 1.82; Nb -1.66 -0.96 -1.82; Nb 1.66 -0.96 -1.82; Nb 0.00 1.92 1.83; Nb 0.00 1.92 -1.83; B -1.57 2.73 0.00; B 1.57 2.73 0.00; B 1.58 -2.73 0.00; B -1.58 -2.73 0.00; B 3.15 0.00 0.00; B -3.15 0.00 0.00; B 0.00 0.00 3.33; B 0.00 0.00 -3.33"}}, "added, as an interstitial": {"solution energy, eV": {"r²SCAN": 12.88, "PBEsol": 12.94, "RPBE": 12.58, "optB86b-vdW": 12.61}, "agreement": "r²SCAN, PBEsol, RPBE and optB86b-vdW put it from 12.58 to 12.94 eV, a spread of 3% of r²SCAN's value.", "in r²SCAN": {"form": "The guest is on a site of B, 0.15 Å from its centre. Empty or shared site: B (3.0 Å from the guest). An atom of B (3.1 Å from the guest) lies off the sites, 1.54 Å from an atom of B. An atom of B (3.1 Å from the guest) lies off the sites, 1.54 Å from an atom of B.", "guest's nearest atoms' distances, Å": {"B": [2.1, 2.14, 2.14], "Nb": [2.65, 2.65, 2.67, 2.67, 2.71, 2.71]}, "guest's moment, μB": 0.0, "relaxation volume, Å³": 31.1, "atoms around the guest (x y z from it, Å)": "B 1.74 -1.18 0.00; B 0.08 2.13 0.00; B -1.81 -1.15 0.00; Nb -1.73 0.79 -1.85; Nb -1.73 0.79 1.85; Nb 1.61 0.74 -2.00; Nb 1.61 0.74 2.00; Nb -0.04 -2.03 -1.79; Nb -0.04 -2.03 1.80; B -1.56 2.61 0.00; B 3.05 -0.10 0.00; B 1.52 2.57 -0.77; B 1.52 2.57 0.77; B -3.18 -0.13 0.00; B 1.53 -2.87 0.00; B -1.61 -2.86 0.00; B -0.06 -0.16 -3.38; B -0.06 -0.16 3.38; B 2.92 1.71 0.00", "strain energy of the fixed cell, eV": 0.5}}}, "notes_on_the_results": {"doubts": ["In r²SCAN this ideal crystal would gain by forming vacancies at any chemical potentials, so a real one probably differs from it, and nothing is given for an equilibrium."]}, "run_times": ["r²SCAN relaxation of the perfect supercell, in our DFT code (192 atoms): 84 s on 16 vCPUs (AMD EPYC).", "r²SCAN single points at the full cutoff, on the fine mesh with a search for lower electronic states, and on the coarse mesh, in our DFT code (192 atoms): 821 s on 16 vCPUs (AMD EPYC).", "single points in PBEsol, RPBE, optB86b-vdW, in our DFT code (192 atoms): 158 s on 8 vCPUs (AMD EPYC).", "relaxations of a reference crystal or molecule in each functional, in our DFT code, 8 runs (1 to 36 atoms): 5 to 49 s each on 8 vCPUs (AMD EPYC).", "a search for single sites' forms with the learned potential PET-OMat-S 1.0, which only proposes structures, 2 runs (192 atoms): 126 to 132 s each on 4 vCPUs (AMD EPYC).", "r²SCAN relaxations of one site, in our DFT code, 2 runs (192 atoms): 198 to 272 s each on 8 vCPUs (Intel Xeon Platinum 8375C, Intel Xeon Platinum 8488C).", "r²SCAN single points at the full cutoff, on the fine mesh with a search for lower electronic states, and on the coarse mesh, in our DFT code, 12 runs (192 to 193 atoms): 31 to 39 s each on one H100.", "single points in PBEsol, RPBE, optB86b-vdW, in our DFT code, 3 runs (192 to 193 atoms): 11 to 81 s each on one H100.", "a search for forms and paths with the learned potential PET-OMat-S 1.0, which only proposes structures, 2 runs (193 atoms): 4,915 to 8,085 s each on 8 vCPUs (AMD EPYC).", "a stretch of the search for the lowest path, which is many r²SCAN relaxations and elastic bands, in our DFT code (193 atoms): 1,420 s on one H100."]}